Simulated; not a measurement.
{"formula": "Sn5F12", "space_group": "P2_1/c", "property": "orbital make-up of the electronic states", "method": {"name": "r²SCAN, with Löwdin's projections of the states", "program": "our DFT code", "known_error": "In our tests on 61 crystals, our DFT code and VASP agreed within 0.05 eV on a centre and 1 point on a share nine times in ten, but another choice of orbitals often changes a share by 10 to 60% of itself, and typically moves a centre by 0.1 eV, or by 0.3 for an early metal's d and 0.7 for a metal's p."}, "notes": ["Our DFT code projects the states on free atoms' orbitals, made orthogonal by Löwdin's method, and our own script averages over energy, so counts and shares are approximate.", "A shell's centre is the mean energy of the middle 80% of its filled states, over all its element's atoms, and its marks are the means around their 10% and 90% points. Its count includes its share of the bonds, so a formally empty shell has one too.", "What a shell has below the lowest energy that is counted, as in the 2s bands of N, O and F, is left out, so its count can be short.", "Energies are from the valence-band top, and states are counted down to −12 eV, or −17 for Sn 5s. A shell may have gaps between its marks, so its centre is a mean and needn't be a level. Weight in a distant band can pull a mark far out, and the centre too.", "The shares of the highest filled and the lowest empty state are means over any states that are degenerate with them. Those within 0.3 eV can differ, since a flatter band nearby can outweigh that state.", "The rest of the states lies in shells that aren't named, such as most elements' outer s, or in no orbital, as between the atoms.", "These states are calculated without spin–orbit coupling, which would split Sn 5p.", "The remaining notes are on the crystal's structure and ground state.", "The gap of a halide in r²SCAN is typically 25 to 35% too narrow, by our tests."], "values": {"filled_shells": {"Sn 5s": {"electrons_per_atom": 1.5, "centre_eV": -3.4, "lower_mark_eV": -7.7, "upper_mark_eV": -0.2}, "Sn 5p": {"electrons_per_atom": 0.8, "centre_eV": -3.82, "lower_mark_eV": -5.9, "upper_mark_eV": -0.5}, "F 2p": {"electrons_per_atom": 5.6, "centre_eV": -3.97, "lower_mark_eV": -6.1, "upper_mark_eV": -2.8}}, "shares_within_0.3_eV_of_the_valence_band_top_percent": {"Sn 5s": 55, "F 2p": 29, "Sn 5p": 15, "the rest": 1}, "shares_within_0.3_eV_of_the_conduction_band_bottom_percent": {"Sn 5p": 46, "Sn 5s": 27, "F 2p": 18, "the rest": 9}, "shares_of_the_highest_filled_state_percent": {"Sn 5s": 55, "F 2p": 29, "Sn 5p": 15, "the rest": 1}, "shares_of_the_lowest_empty_state_percent": {"Sn 5p": 48, "Sn 5s": 25, "F 2p": 17, "the rest": 10}}, "structure": {"cell": {"a": 8.947, "b": 7.901, "c": 8.061, "beta": 95.1}, "sites": [["Sn", "2a", 0, 0, 0], ["Sn", "4e", 0.2017, 0.0561, 0.5977], ["Sn", "4e", 0.4096, 0.6285, 0.6722], ["F", "4e", 0.0613, 0.1352, 0.1958], ["F", "4e", 0.1407, 0.6805, 0.5892], ["F", "4e", 0.1709, 0.0984, 0.8884], ["F", "4e", 0.3384, 0.555, 0.8995], ["F", "4e", 0.3546, 0.6175, 0.2352], ["F", "4e", 0.3892, 0.2109, 0.6612]], "relaxed_in": "r²SCAN", "starting_structure": "a guess, made by putting other elements into another crystal's structure, and relaxing or resizing it with learned potentials"}, "ground_state": {"method": "r²SCAN", "program": "our DFT code", "energy_above_hull_meV_per_atom": 8, "magnetic_order": "none"}, "run_times": {"this_property": ["Our DFT code, r²SCAN single point with density of states (34 atoms, 36 k-points, 7×7×7 k-mesh for the density of states): 75 s on 16 vCPUs (AMD EPYC)."]}}